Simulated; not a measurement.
{"subject": "Diffusion of Ag along the Σ7 (321)[-111] symmetric tilt boundary of Au (fcc)", "series": ["Solutes and the host's own atoms diffusing along the Σ7 (321)[-111] symmetric tilt boundary of Au (fcc), in which the moving element changes", "Diffusion of Ag along grain boundaries of Au (fcc), in which the boundary changes", "Diffusion of Ag along the Σ7 (321)[-111] symmetric tilt boundary of metals, in which the host changes"], "method": "Plane-wave PAW r²SCAN, at a cutoff of 420 eV, with no spin–orbit coupling, zero-point energy, tunnelling or entropy. The periodic cell has 132 sites and one defect, 9.2 Å from its images. Its size is fixed, as are the atoms at its second boundary, 12.4 Å away. The perfect crystal's cell has 108 sites, and meshes that are about as dense. A learned potential proposed the defect's forms and the hops between them, some of several atoms at once, within about 4.5 Å of the boundary. An optimiser of ours then relaxed on r²SCAN's forces the forms that might be lowest, and the forms and saddles of the lowest routes, aiming at 0.03 eV/Å, on 4 k-points and with a Gaussian smearing of 0.25 eV. Those runs had no spin. It passed by those of the host's hops that the potential, corrected by the case's DFT results, put about 0.3 eV or more under their route's top. Each relaxed hop was traced from end to end, in steps that move no atom by more than about 1 Å, so a short one may have no points but its ends and its top. No frequencies were calculated. Each energy is a single point on 24 k-points, with a search for lower electronic states, extrapolated from a smearing of 0.15 eV. There the program solves a few k-points and interpolates to the rest, and the search's trials take a coarser mesh. The other methods are such single points on r²SCAN's deciding structures, on 24 k-points, scaled to their own volume of Au: PBEsol (330 eV, lengths × 0.9893) and RPBE (330 eV, lengths × 1.0183). Lengths, charges and moments are r²SCAN's. A route is a chain of hops that carries Ag on without end, at least partly along the named direction, and its migration barrier is its highest point over that defect's lowest form. A guest and its vacancy or extra atom travel together, within about half the cell's width, so routes on which they part are left out. Each activation energy counts from the lowest state in its own cell, so where the boundary binds the mover it can have a higher one than the crystal and still carry more. An activation energy adds the cost of forming that defect from the lowest state of Ag in the same cell, with the host's atoms taken from or given to the perfect crystal.", "known_errors": "In random cases without a gap, a second search, twice as hard and on another potential, changed the easiest direction's value by 0.03 eV on average (2% of the mean value), and by over 0.1 eV in 4 of 32, and the other direction's by 0.02 eV on average (1% of the mean value), and by over 0.1 eV in 3 of 32. In tests, mostly of metals' grain boundaries, a new search in a cell of about twice the area changed the easiest direction's value by 0.15 eV on average (8% of the mean value), and by over 0.1 eV in 7 of 12, and the other direction's by 0.13 eV on average (6% of the mean value), and by over 0.1 eV in 3 of 11. One ordered boundary or interface at 0 K isn't a real one, which is more disordered and has many routes.", "lab_check": "This sort missed its lab check, of activation energies in metals. Differences between guests in one metal were off by 0.41 eV, or 148% of their measured size. Differences between metals' self-diffusion were off by 0.50 eV, or 54% of their measured size. Most guests' measurements are of the triple product, which includes segregation, and were compared with the route's top over the guest in the perfect crystal. The median of three of our higher-energy boundaries stood for a polycrystal. Each was taken in its easiest direction, though a real polycrystal needs the harder ones too.", "clean_boundary": {"method": "r²SCAN", "crystal": "fcc", "sigma": 7, "disorientation_deg": 38.21, "energy_J_m2": 0.347, "excess_volume_A": 0.29, "work_of_separation_J_m2": 1.75, "roomiest_hole_radius_A": 2.3, "roomiest_hole_radius_in_the_bulk_A": 2.06, "repeat_in_coincidence_cells": 1, "found_by": "A search of 2,826 trials on interatomic potentials, ranked by the learned PET-MAD, varied the grains' slide, the boundary's number of atoms and its repeat, at the crystal's composition. r²SCAN relaxed the lowest candidates, and this is the lowest of those that ended soundly, or the simplest that ties with it."}, "doubts": ["Some of these results are doubtful; see the notes after them."], "in_the_perfect_crystal": [{"defect": "Ag on a site", "searched": {"PET-MAD": {"starts": 5, "forms": 1}, "r²SCAN": {"forms": 1}}, "forms": [{"form": "A", "Ag": {"neighbours_A": {"Au": [2.91, 2.91, 2.91, 2.91, 2.91, 2.91, 2.91, 2.91, 2.91, 2.92, 2.92, 2.92]}, "next_atom_beyond_those_A": 4.11, "Voronoi_volume_A3": 17.4, "from_the_nearest_Au_site_A": 0.01, "Bader_charge_e": 0.3}, "over_the_lowest_form_eV": {"r²SCAN": 0.0}}], "lowest_form_over_the_lowest_state_of_Ag_here_eV": {"r²SCAN": 0.0, "PBEsol": 0.0, "RPBE": 0.0}}, {"defect": "Ag in place of Au, with one Au vacancy", "searched": {"PET-MAD": {"starts": 20, "forms": 6, "paths": 13}, "r²SCAN": {"forms": 6, "paths": 2, "further_tops_looked_at": 3}}, "forms": [{"form": "A", "Ag": {"neighbours_A": {"Au": [2.91, 2.91, 2.91, 2.91, 2.91, 2.91, 2.91, 2.91, 2.91, 2.91, 2.92, 2.96]}, "next_atom_beyond_those_A": 4.11, "Voronoi_volume_A3": 17.5, "from_the_nearest_Au_site_A": 0.01, "Bader_charge_e": 0.3}, "emptiest_Au_site_before_it_was_emptied": {"neighbours_A": {"Au": [2.92, 2.92, 2.92, 2.92, 2.92, 2.92, 2.92, 2.92, 2.92, 2.92, 2.92, 2.92]}, "next_atom_beyond_those_A": 4.12, "Voronoi_volume_A3": 17.5}, "nearest_atom_to_that_site_now_A": 2.85, "Ag_to_that_A": 5.82, "over_the_lowest_form_eV": {"r²SCAN": 0.0}}, {"form": "B", "Ag": {"neighbours_A": {"Au": [2.85, 2.85, 2.86, 2.86, 2.89, 2.9, 2.93, 2.93, 2.93, 2.94, 2.97]}, "next_atom_beyond_those_A": 4.0, "Voronoi_volume_A3": 18.6, "from_the_nearest_Au_site_A": 0.07, "Bader_charge_e": 0.3}, "emptiest_Au_site_before_it_was_emptied": {"neighbours_A": {"Au": [2.92, 2.92, 2.92, 2.92, 2.92, 2.92, 2.92, 2.92, 2.92, 2.92, 2.92, 2.92]}, "next_atom_beyond_those_A": 4.12, "Voronoi_volume_A3": 17.5}, "nearest_atom_to_that_site_now_A": 2.83, "Ag_to_that_A": 2.84, "over_the_lowest_form_eV": {"r²SCAN": 0.05}}], "lowest_form_over_the_lowest_state_of_Ag_here_eV": {"r²SCAN": 0.42, "PBEsol": 0.61, "RPBE": 0.29}, "main_hops": [{"hop": 1, "between_forms": ["one that isn't listed", "B"], "atoms_that_move_A": [["Au", 2.77]], "Au_at_the_top": {"neighbours_A": {"Au": [2.67, 2.68, 2.68, 2.69, 3.09, 3.13, 3.15], "Ag": [3.09]}, "next_atom_beyond_those_A": 3.8, "Voronoi_volume_A3": 21.7, "Bader_charge_e": -0.02}, "top_over_the_lowest_form_eV": {"r²SCAN": 0.52}}, {"hop": 2, "between_forms": ["B", "B"], "atoms_that_move_A": [["Ag", 2.77]], "Ag_at_the_top": {"neighbours_A": {"Au": [2.69, 2.69, 2.69, 2.69, 3.1, 3.1, 3.1, 3.1]}, "next_atom_beyond_those_A": 3.8, "Voronoi_volume_A3": 21.6, "Bader_charge_e": 0.3}, "top_over_its_two_ends_eV": {"r²SCAN": [0.5, 0.5]}, "top_over_the_lowest_form_eV": {"r²SCAN": 0.56}}], "lowest_route_in_any_direction": {"hops_in_a_repeat": 5, "repeat_A": 2.91, "highest_hop": 2, "migration_barrier_eV": {"r²SCAN": 0.56, "PBEsol": 0.69, "RPBE": 0.5}}}, {"defect": "Ag as an interstitial, or on a site beside an interstitial Au atom", "not_calculated": "The learned potential put this defect's forms, and any routes that it found, over 1 eV above another's."}], "at_the_boundary": [{"defect": "Ag on a site", "searched": {"PET-MAD": {"starts": 24, "forms": 8}, "r²SCAN": {"forms": 7}}, "forms": [{"form": "A", "Ag": {"height_A": 4.26, "neighbours_A": {"Au": [2.88, 2.88, 2.89, 2.9, 2.91, 2.91, 2.92, 2.92, 2.93, 2.93, 2.93, 2.96]}, "next_atom_beyond_those_A": 4.07, "Voronoi_volume_A3": 17.5, "from_the_nearest_Au_site_A": 0.02, "Bader_charge_e": 0.31}, "over_the_lowest_form_eV": {"r²SCAN": 0.0}}, {"form": "B", "Ag": {"height_A": 1.93, "neighbours_A": {"Au": [2.85, 2.86, 2.88, 2.89, 2.91, 2.92, 2.96, 2.99, 3.01, 3.02, 3.02, 3.33]}, "next_atom_beyond_those_A": 3.85, "Voronoi_volume_A3": 18.7, "from_the_nearest_Au_site_A": 0.12, "Bader_charge_e": 0.32}, "over_the_lowest_form_eV": {"r²SCAN": 0.0}}, {"form": "C", "Ag": {"height_A": 3.25, "neighbours_A": {"Au": [2.82, 2.86, 2.87, 2.88, 2.88, 2.88, 2.89, 2.91, 2.92, 2.94, 2.94, 3.05]}, "next_atom_beyond_those_A": 4.04, "Voronoi_volume_A3": 17.3, "from_the_nearest_Au_site_A": 0.03, "Bader_charge_e": 0.3}, "over_the_lowest_form_eV": {"r²SCAN": 0.03}}], "lowest_form_over_the_lowest_state_of_Ag_here_eV": {"r²SCAN": 0.0, "PBEsol": 0.0, "RPBE": 0.0}}, {"defect": "Ag in place of Au, with one Au vacancy", "searched": {"PET-MAD": {"starts": 283, "forms": 262, "paths": 651}, "r²SCAN": {"forms": 46, "paths": 19, "further_tops_looked_at": 41}}, "forms": [{"form": "A", "Ag": {"height_A": 1.88, "neighbours_A": {"Au": [2.81, 2.87, 2.88, 2.91, 2.93, 2.93, 3.02, 3.03, 3.05, 3.06, 3.08, 3.21]}, "next_atom_beyond_those_A": 3.74, "Voronoi_volume_A3": 19.0, "from_the_nearest_Au_site_A": 0.19, "Bader_charge_e": 0.32}, "emptiest_Au_site_before_it_was_emptied": {"height_A": 0.6, "neighbours_A": {"Au": [2.72, 2.79, 2.79, 2.8, 2.82, 2.82, 2.82, 2.84, 2.91]}, "next_atom_beyond_those_A": 3.77, "Voronoi_volume_A3": 18.0}, "nearest_atom_to_that_site_now_A": 1.79, "Ag_to_that_A": 6.37, "host_atoms_well_off_their_sites": 1, "over_the_lowest_form_eV": {"r²SCAN": 0.0}}, {"form": "B", "Ag": {"height_A": 1.93, "neighbours_A": {"Au": [2.83, 2.89, 2.91, 2.91, 2.93, 2.95, 2.96, 2.97, 2.97, 2.99, 3.0, 3.29]}, "next_atom_beyond_those_A": 3.98, "Voronoi_volume_A3": 18.6, "from_the_nearest_Au_site_A": 0.08, "Bader_charge_e": 0.32}, "emptiest_Au_site_before_it_was_emptied": {"height_A": 0.6, "neighbours_A": {"Au": [2.72, 2.79, 2.79, 2.8, 2.82, 2.82, 2.82, 2.84, 2.91]}, "next_atom_beyond_those_A": 3.77, "Voronoi_volume_A3": 18.0}, "nearest_atom_to_that_site_now_A": 1.81, "Ag_to_that_A": 4.89, "host_atoms_well_off_their_sites": 1, "over_the_lowest_form_eV": {"r²SCAN": 0.02}}, {"form": "C", "Ag": {"height_A": 2.56, "neighbours_A": {"Au": [2.83, 2.87, 2.88, 2.89, 2.89, 2.9, 2.93, 2.93, 2.95, 2.96, 3.02]}, "next_atom_beyond_those_A": 3.65, "Voronoi_volume_A3": 18.5, "from_the_nearest_Au_site_A": 0.12, "Bader_charge_e": 0.31}, "emptiest_Au_site_before_it_was_emptied": {"height_A": 0.6, "neighbours_A": {"Au": [2.72, 2.79, 2.79, 2.8, 2.82, 2.82, 2.82, 2.84, 2.91]}, "next_atom_beyond_those_A": 3.77, "Voronoi_volume_A3": 18.0}, "nearest_atom_to_that_site_now_A": 1.81, "Ag_to_that_A": 5.58, "host_atoms_well_off_their_sites": 1, "over_the_lowest_form_eV": {"r²SCAN": 0.03}}, {"form": "D", "Ag": {"height_A": 0.82, "neighbours_A": {"Au": [2.75, 2.79, 2.88, 2.93, 2.95, 2.95, 3.02, 3.02, 3.05, 3.14, 3.22]}, "next_atom_beyond_those_A": 3.76, "Voronoi_volume_A3": 19.7, "from_the_nearest_Au_site_A": 0.37, "Bader_charge_e": 0.31}, "emptiest_Au_site_before_it_was_emptied": {"height_A": 0.6, "neighbours_A": {"Au": [2.72, 2.79, 2.79, 2.8, 2.82, 2.82, 2.82, 2.84, 2.91]}, "next_atom_beyond_those_A": 3.77, "Voronoi_volume_A3": 18.0}, "nearest_atom_to_that_site_now_A": 1.82, "Ag_to_that_A": 2.45, "host_atoms_well_off_their_sites": 1, "over_the_lowest_form_eV": {"r²SCAN": 0.06}}, {"form": "E", "Ag": {"height_A": 1.75, "neighbours_A": {"Au": [2.85, 2.85, 2.87, 2.89, 2.92, 2.95, 2.97, 3.02, 3.07, 3.12, 3.12]}, "next_atom_beyond_those_A": 3.76, "Voronoi_volume_A3": 19.9, "from_the_nearest_Au_site_A": 0.27, "Bader_charge_e": 0.32}, "emptiest_Au_site_before_it_was_emptied": {"height_A": 0.6, "neighbours_A": {"Au": [2.72, 2.79, 2.79, 2.8, 2.82, 2.82, 2.82, 2.84, 2.91]}, "next_atom_beyond_those_A": 3.77, "Voronoi_volume_A3": 18.0}, "nearest_atom_to_that_site_now_A": 1.96, "Ag_to_that_A": 2.6, "host_atoms_well_off_their_sites": 1, "over_the_lowest_form_eV": {"r²SCAN": 0.1}}, {"form": "F", "Ag": {"height_A": 1.43, "neighbours_A": {"Au": [2.8, 2.82, 2.84, 2.86, 2.92, 2.96, 2.97, 3.05, 3.15, 3.26, 3.28]}, "next_atom_beyond_those_A": 3.71, "Voronoi_volume_A3": 19.8, "from_the_nearest_Au_site_A": 0.04, "Bader_charge_e": 0.31}, "emptiest_Au_site_before_it_was_emptied": {"height_A": 0.6, "neighbours_A": {"Au": [2.72, 2.79, 2.79, 2.8, 2.82, 2.82, 2.82, 2.84, 2.91]}, "next_atom_beyond_those_A": 3.77, "Voronoi_volume_A3": 18.0}, "nearest_atom_to_that_site_now_A": 2.01, "Ag_to_that_A": 5.12, "host_atoms_well_off_their_sites": 1, "over_the_lowest_form_eV": {"r²SCAN": 0.17}}, {"form": "G", "Ag": {"height_A": 1.32, "neighbours_A": {"Au": [2.82, 2.87, 2.89, 2.92, 2.93, 2.93, 3.06, 3.12, 3.14, 3.23, 3.42, 3.54]}, "next_atom_beyond_those_A": 3.95, "Voronoi_volume_A3": 21.0, "from_the_nearest_Au_site_A": 0.34, "Bader_charge_e": 0.32}, "emptiest_Au_site_before_it_was_emptied": {"height_A": 2.01, "neighbours_A": {"Au": [2.82, 2.84, 2.86, 2.9, 2.91, 2.93, 2.95, 2.97, 2.97, 2.97, 3.0]}, "next_atom_beyond_those_A": 3.52, "Voronoi_volume_A3": 18.5}, "nearest_atom_to_that_site_now_A": 2.32, "Ag_to_that_A": 2.56, "over_the_lowest_form_eV": {"r²SCAN": 0.3}}, {"form": "H", "Ag": {"height_A": 0.55, "neighbours_A": {"Au": [2.75, 2.8, 2.81, 2.82, 2.83, 2.83, 2.85, 2.87, 2.9]}, "next_atom_beyond_those_A": 3.68, "Voronoi_volume_A3": 18.6, "from_the_nearest_Au_site_A": 0.05, "Bader_charge_e": 0.27}, "emptiest_Au_site_before_it_was_emptied": {"height_A": 3.69, "neighbours_A": {"Au": [2.88, 2.9, 2.91, 2.91, 2.92, 2.93, 2.93, 2.93, 2.94, 2.95, 2.97, 3.01]}, "next_atom_beyond_those_A": 3.85, "Voronoi_volume_A3": 17.8}, "nearest_atom_to_that_site_now_A": 2.49, "Ag_to_that_A": 4.48, "over_the_lowest_form_eV": {"r²SCAN": 0.31}}, {"form": "I", "Ag": {"height_A": 1.49, "neighbours_A": {"Au": [2.79, 2.8, 2.86, 2.87, 2.91, 2.95, 2.95, 2.98, 3.14, 3.26]}, "next_atom_beyond_those_A": 3.75, "Voronoi_volume_A3": 20.8, "from_the_nearest_Au_site_A": 0.17, "Bader_charge_e": 0.3}, "emptiest_Au_site_before_it_was_emptied": {"height_A": 2.65, "neighbours_A": {"Au": [2.82, 2.82, 2.86, 2.87, 2.88, 2.89, 2.91, 2.93, 2.93, 2.96, 2.97]}, "next_atom_beyond_those_A": 3.86, "Voronoi_volume_A3": 18.1}, "nearest_atom_to_that_site_now_A": 2.66, "Ag_to_that_A": 2.66, "over_the_lowest_form_eV": {"r²SCAN": 0.32}}, {"form": "J", "Ag": {"height_A": 0.91, "neighbours_A": {"Au": [2.72, 2.77, 2.79, 2.88, 2.91, 2.92, 2.93, 2.96, 3.03, 3.12]}, "next_atom_beyond_those_A": 3.72, "Voronoi_volume_A3": 19.2, "from_the_nearest_Au_site_A": 0.1, "Bader_charge_e": 0.29}, "emptiest_Au_site_before_it_was_emptied": {"height_A": 2.01, "neighbours_A": {"Au": [2.82, 2.84, 2.86, 2.9, 2.91, 2.93, 2.95, 2.97, 2.97, 2.97, 3.0]}, "next_atom_beyond_those_A": 3.52, "Voronoi_volume_A3": 18.5}, "nearest_atom_to_that_site_now_A": 2.79, "Ag_to_that_A": 3.43, "over_the_lowest_form_eV": {"r²SCAN": 0.37}}], "lowest_form_over_the_lowest_state_of_Ag_here_eV": {"r²SCAN": 0.31, "PBEsol": 0.35, "RPBE": 0.22}, "main_hops": [{"hop": 1, "between_forms": ["J", "D"], "atoms_that_move_A": [["Au", 2.68], ["Au", 0.97]], "Au_at_the_top": {"height_A": 0.42, "neighbours_A": {"Au": [2.69, 2.78, 2.78, 2.81, 2.89, 2.96, 3.03], "Ag": [2.74]}, "next_atom_beyond_those_A": 3.35, "Voronoi_volume_A3": 20.4, "Bader_charge_e": -0.06}, "top_over_its_two_ends_eV": {"r²SCAN": [0.02, 0.34]}, "top_over_the_lowest_form_eV": {"r²SCAN": 0.4}}, {"hop": 2, "between_forms": ["J", "one that isn't listed"], "atoms_that_move_A": [["Au", 2.99]], "Au_at_the_top": {"height_A": 0.79, "neighbours_A": {"Ag": [2.69], "Au": [2.72, 2.73, 2.73, 2.77, 2.86, 2.88, 3.12, 3.23]}, "next_atom_beyond_those_A": 3.5, "Voronoi_volume_A3": 19.2, "Bader_charge_e": -0.06}, "top_over_the_lowest_form_eV": {"r²SCAN": 0.41}}, {"hop": 3, "between_forms": ["one that isn't listed", "H"], "atoms_that_move_A": [["Au", 2.33], ["Ag", 1.9]], "Ag_at_the_top": {"height_A": 0.4, "neighbours_A": {"Au": [2.78, 2.78, 2.79, 2.82, 2.86, 2.88, 2.92, 3.01, 3.12, 3.22, 3.44]}, "next_atom_beyond_those_A": 3.7, "Voronoi_volume_A3": 19.4, "Bader_charge_e": 0.3}, "top_over_the_lowest_form_eV": {"r²SCAN": 0.41}}, {"hop": 4, "between_forms": ["E", "H"], "atoms_that_move_A": [["Au", 2.88], ["Ag", 2.55], ["Au", 1.02]], "Ag_at_the_top": {"height_A": 0.26, "neighbours_A": {"Au": [2.77, 2.8, 2.81, 2.82, 2.89, 2.9, 2.99, 3.04, 3.08, 3.46, 3.52, 3.57]}, "next_atom_beyond_those_A": 4.04, "Voronoi_volume_A3": 19.7, "Bader_charge_e": 0.31}, "top_over_its_two_ends_eV": {"r²SCAN": [0.33, 0.11]}, "top_over_the_lowest_form_eV": {"r²SCAN": 0.43}}, {"hop": 5, "between_forms": ["I", "one that isn't listed"], "atoms_that_move_A": [["Ag", 2.57]], "Ag_at_the_top": {"height_A": 1.81, "neighbours_A": {"Au": [2.7, 2.76, 2.81, 2.82, 2.89, 3.02, 3.25, 3.3]}, "next_atom_beyond_those_A": 3.42, "Voronoi_volume_A3": 22.1, "Bader_charge_e": 0.31}, "top_over_the_lowest_form_eV": {"r²SCAN": 0.47}}, {"hop": 6, "between_forms": ["G", "B"], "atoms_that_move_A": [["Au", 2.68], ["Ag", 2.55], ["Au", 0.91]], "Ag_at_the_top": {"height_A": 1.44, "neighbours_A": {"Au": [2.75, 2.81, 2.82, 2.84, 2.86, 2.89, 2.98]}, "next_atom_beyond_those_A": 3.36, "Voronoi_volume_A3": 21.5, "Bader_charge_e": 0.31}, "top_over_its_two_ends_eV": {"r²SCAN": [0.18, 0.45]}, "top_over_the_lowest_form_eV": {"r²SCAN": 0.47}}, {"hop": 7, "between_forms": ["F", "I"], "atoms_that_move_A": [["Au", 2.84], ["Au", 2.0]], "Au_at_the_top": {"height_A": 2.06, "neighbours_A": {"Ag": [2.74], "Au": [2.78, 2.78, 2.81, 2.82, 2.92, 3.04]}, "next_atom_beyond_those_A": 3.35, "Voronoi_volume_A3": 21.7, "Bader_charge_e": -0.03}, "top_over_its_two_ends_eV": {"r²SCAN": [0.33, 0.18]}, "top_over_the_lowest_form_eV": {"r²SCAN": 0.49}}, {"hop": 8, "between_forms": ["B", "one that isn't listed"], "atoms_that_move_A": [["Au", 2.64], ["Au", 0.95]], "Au_at_the_top": {"height_A": 1.48, "neighbours_A": {"Au": [2.65, 2.72, 2.73, 2.74, 2.82]}, "next_atom_beyond_those_A": 3.11, "Voronoi_volume_A3": 21.6, "Bader_charge_e": -0.01}, "top_over_the_lowest_form_eV": {"r²SCAN": 0.5}}], "lowest_route_along_[-111]": {"hops_in_a_repeat": 12, "repeat_A": {"[-111]": 7.14, "[1-45]": 0.0}, "highest_hop": 4, "migration_barrier_eV": {"r²SCAN": 0.43, "PBEsol": 0.58, "RPBE": 0.38}}, "lowest_route_along_[1-45]": {"hops_in_a_repeat": 17, "repeat_A": {"[-111]": 2.38, "[1-45]": 4.45}, "highest_hop": 8, "migration_barrier_eV": {"r²SCAN": 0.5, "PBEsol": 0.66, "RPBE": 0.43}}}, {"defect": "Ag as an interstitial, or on a site beside an interstitial Au atom", "searched": {"PET-MAD": {"starts": 164, "forms": 32, "paths": 398}, "r²SCAN": {"forms": 17, "paths": 10, "further_tops_looked_at": 11}}, "forms": [{"form": "A", "Ag": {"height_A": 1.92, "neighbours_A": {"Au": [2.83, 2.85, 2.9, 2.91, 2.91, 2.93, 2.95, 3.01, 3.02, 3.05, 3.09]}, "next_atom_beyond_those_A": 3.45, "Voronoi_volume_A3": 19.1, "from_the_nearest_Au_site_A": 0.21, "Bader_charge_e": 0.32}, "Au_atom_farthest_off_a_site": {"height_A": 0.59, "neighbours_A": {"Au": [2.64, 2.66, 2.69, 2.7, 2.73, 2.78, 2.79, 2.82, 2.86]}, "next_atom_beyond_those_A": 3.37, "Voronoi_volume_A3": 16.3, "from_the_nearest_Au_site_A": 2.19}, "Ag_to_that_A": 3.96, "host_atoms_well_off_their_sites": 1, "over_the_lowest_form_eV": {"r²SCAN": 0.0}}, {"form": "B", "Ag": {"height_A": 1.8, "neighbours_A": {"Au": [2.79, 2.84, 2.84, 2.86, 2.88, 2.91, 2.93, 2.96, 3.12, 3.12, 3.17, 3.34, 3.6, 3.65]}, "next_atom_beyond_those_A": 4.26, "Voronoi_volume_A3": 18.8, "from_the_nearest_Au_site_A": 0.42, "Bader_charge_e": 0.32}, "Au_atom_farthest_off_a_site": {"height_A": 0.57, "neighbours_A": {"Au": [2.63, 2.67, 2.69, 2.71, 2.76, 2.78, 2.79, 2.82, 2.85]}, "next_atom_beyond_those_A": 3.43, "Voronoi_volume_A3": 16.4, "from_the_nearest_Au_site_A": 2.17}, "Ag_to_that_A": 5.49, "host_atoms_well_off_their_sites": 1, "over_the_lowest_form_eV": {"r²SCAN": 0.01}}, {"form": "C", "Ag": {"height_A": 2.01, "neighbours_A": {"Au": [2.86, 2.89, 2.89, 2.89, 2.91, 2.91, 2.94, 2.97, 3.02, 3.04, 3.06]}, "next_atom_beyond_those_A": 3.68, "Voronoi_volume_A3": 19.1, "from_the_nearest_Au_site_A": 0.15, "Bader_charge_e": 0.32}, "Au_atom_farthest_off_a_site": {"height_A": 0.61, "neighbours_A": {"Au": [2.66, 2.66, 2.68, 2.69, 2.72, 2.74, 2.79, 2.82, 2.86]}, "next_atom_beyond_those_A": 3.32, "Voronoi_volume_A3": 16.2, "from_the_nearest_Au_site_A": 2.22}, "Ag_to_that_A": 3.78, "host_atoms_well_off_their_sites": 1, "over_the_lowest_form_eV": {"r²SCAN": 0.02}}, {"form": "D", "Ag": {"height_A": 1.16, "neighbours_A": {"Au": [2.7, 2.72, 2.77, 2.79, 2.85, 2.86, 2.9, 2.91, 2.93, 3.22]}, "next_atom_beyond_those_A": 3.65, "Voronoi_volume_A3": 18.4, "from_the_nearest_Au_site_A": 0.48, "Bader_charge_e": 0.29}, "Au_atom_farthest_off_a_site": {"height_A": 0.58, "neighbours_A": {"Au": [2.63, 2.67, 2.68, 2.76, 2.79, 2.8, 2.84, 2.85], "Ag": [2.7]}, "next_atom_beyond_those_A": 3.39, "Voronoi_volume_A3": 16.3, "from_the_nearest_Au_site_A": 2.18}, "Ag_to_that_A": 2.7, "host_atoms_well_off_their_sites": 1, "over_the_lowest_form_eV": {"r²SCAN": 0.11}}, {"form": "E", "Ag": {"height_A": 0.6, "neighbours_A": {"Au": [2.64, 2.66, 2.68, 2.68, 2.73, 2.76, 2.77, 2.81, 2.85]}, "next_atom_beyond_those_A": 3.29, "Voronoi_volume_A3": 16.1, "from_the_nearest_Au_site_A": 2.2, "Bader_charge_e": 0.25}, "over_the_lowest_form_eV": {"r²SCAN": 0.19}}], "lowest_form_over_the_lowest_state_of_Ag_here_eV": {"r²SCAN": 0.64, "PBEsol": 0.77, "RPBE": 0.53}, "main_hops": [{"hop": 1, "between_forms": ["one that isn't listed", "one that isn't listed"], "atoms_that_move_A": [["Ag", 3.1], ["Au", 2.57], ["Au", 2.49]], "Ag_at_the_top": {"height_A": 1.82, "neighbours_A": {"Au": [2.64, 2.68, 2.77, 2.77, 2.82, 2.89, 2.9, 2.93, 2.98]}, "next_atom_beyond_those_A": 3.51, "Voronoi_volume_A3": 18.5, "Bader_charge_e": 0.28}, "top_over_the_lowest_form_eV": {"r²SCAN": 0.47}}, {"hop": 2, "between_forms": ["D", "E"], "atoms_that_move_A": [["Ag", 2.52], ["Au", 2.42]], "Ag_at_the_top": {"height_A": 0.43, "neighbours_A": {"Au": [2.65, 2.67, 2.67, 2.68, 2.71, 2.73, 2.78, 2.84, 2.96]}, "next_atom_beyond_those_A": 3.3, "Voronoi_volume_A3": 16.3, "Bader_charge_e": 0.25}, "top_over_its_two_ends_eV": {"r²SCAN": [0.39, 0.32]}, "top_over_the_lowest_form_eV": {"r²SCAN": 0.5}}, {"hop": 3, "between_forms": ["one that isn't listed", "D"], "atoms_that_move_A": [["Ag", 2.66], ["Au", 2.47], ["Au", 2.27]], "Ag_at_the_top": {"height_A": 1.66, "neighbours_A": {"Au": [2.64, 2.69, 2.7, 2.77, 2.81, 2.84, 2.85, 2.97, 3.17]}, "next_atom_beyond_those_A": 3.58, "Voronoi_volume_A3": 18.6, "Bader_charge_e": 0.28}, "top_over_the_lowest_form_eV": {"r²SCAN": 0.53}}, {"hop": 4, "between_forms": ["E", "C"], "atoms_that_move_A": [["Au", 2.74], ["Au", 2.47], ["Ag", 2.37]], "Ag_at_the_top": {"height_A": 0.88, "neighbours_A": {"Au": [2.7, 2.71, 2.72, 2.77, 2.77, 2.79, 2.89, 2.92, 3.0, 3.03, 3.43]}, "next_atom_beyond_those_A": 3.9, "Voronoi_volume_A3": 17.2, "Bader_charge_e": 0.27}, "top_over_its_two_ends_eV": {"r²SCAN": [0.36, 0.53]}, "top_over_the_lowest_form_eV": {"r²SCAN": 0.55}}], "lowest_route_along_[-111]": {"highest_hop": 3, "migration_barrier_eV": {"r²SCAN": 0.53, "PBEsol": 0.65, "RPBE": 0.48}}, "lowest_route_along_[1-45]": {"highest_hop": 4, "migration_barrier_eV": {"r²SCAN": 0.55, "PBEsol": 0.69, "RPBE": 0.48}}}], "result": {"in the perfect crystal": {"carried_in_r²SCAN_by": "Ag in place of Au, with one Au vacancy", "activation_energy_eV": {"r²SCAN": 0.98, "PBEsol": 1.3, "RPBE": 0.79}}, "along [-111]": {"carried_in_r²SCAN_by": "Ag in place of Au, with one Au vacancy", "activation_energy_eV": {"r²SCAN": 0.74, "PBEsol": 0.93, "RPBE": 0.61}}, "along [1-45]": {"carried_in_r²SCAN_by": "Ag in place of Au, with one Au vacancy", "activation_energy_eV": {"r²SCAN": 0.81, "PBEsol": 1.01, "RPBE": 0.66}}, "segregation_energy_eV_negative_if_bound": {"r²SCAN": -0.01, "PBEsol": 0.0, "RPBE": -0.01}, "easiest_top_over_the_lowest_state_in_the_perfect_crystal_eV": {"r²SCAN": 0.73, "PBEsol": 0.93, "RPBE": 0.59}, "easiest_direction_less_the_perfect_crystal_eV": {"r²SCAN": -0.24, "PBEsol": -0.37, "RPBE": -0.19}, "agreement": "The methods agree on the sign. In r²SCAN, PBEsol and RPBE the activation energy is lower along the boundary. They span 0.18 eV, or 49% of the largest.", "with_the_segregation_energy_counted": {"about": "That difference plus the segregation energy is the change in the activation energy of the flux of Ag, while it's dilute and in equilibrium with the perfect crystal. A strongly bound one soon fills its sites, and then gains less.", "easiest_direction_less_the_perfect_crystal_eV": {"r²SCAN": -0.25, "PBEsol": -0.37, "RPBE": -0.2}, "agreement": "The methods agree on the sign. In r²SCAN, PBEsol and RPBE that flux has a lower activation energy along the boundary. They span 0.17 eV, or 46% of the largest."}, "log10_rates": {"about": "The common logarithm of (kT/h) exp(−E/kT), per second, with that activation energy as E. The prefactor is assumed, and entropies and correlation are left out, so it may be off by a few powers of ten.", "at_100_C": {"easiest direction": {"r²SCAN": 2.9, "PBEsol": 0.3, "RPBE": 4.7, "spread": 4.4}, "perfect crystal": {"r²SCAN": -0.3, "PBEsol": -4.7, "RPBE": 2.2, "spread": 6.9}}, "at_400_C": {"easiest direction": {"r²SCAN": 7.6, "PBEsol": 6.2, "RPBE": 8.6, "spread": 2.4}, "perfect crystal": {"r²SCAN": 5.8, "PBEsol": 3.4, "RPBE": 7.2, "spread": 3.8}}}}, "structures": {"of": "Ag in place of Au, with one Au vacancy, at the boundary, relaxed in r²SCAN", "cell_A": [[9.5251, -4.4549, 0.0], [2.3813, 8.9099, 0.0], [0.0, 0.0, 24.8377]], "boundary_at_z_A": 12.42, "symbols": "Au Au Au Au Au Au Au Au Au Au Au Au Au Au Au Au Au Au Au Au Au Au Au Au Au Au Au Au Au Au Au Au Au Au Au Au Au Au Au Au Au Au Au Au Au Au Au Au Au Au Au Au Au Au Au Au Au Au Au Au Au Au Au Au Au Au Au Au Au Au Au Au Au Au Au Au Au Au Au Au Au Au Au Au Au Au Au Au Au Au Au Au Au Au Au Au Au Au Au Au Au Au Au Au Au Au Au Au Au Au Au Au Au Au Au Au Au Au Au Au Au Au Au Au Au Au Au Au Au Au Ag", "lowest_form_A": [[4.02, 5.6, 0.6], [1.84, 7.3, 1.0], [1.71, 4.18, 1.45], [-1.86, 4.18, 23.39], [0.65, 2.84, 23.84], [0.44, 5.6, 24.24], [11.16, 5.6, 0.6], [8.98, 7.3, 1.0], [8.85, 4.18, 1.45], [5.28, 4.18, 23.39], [7.79, 2.84, 23.84], [7.59, 5.6, 24.24], [8.78, 10.05, 0.6], [6.6, 11.75, 1.0], [6.47, 8.64, 1.45], [2.9, 8.64, 23.39], [5.41, 7.3, 23.84], [5.21, 10.05, 24.24], [-0.59, 5.86, 2.02], [-0.58, 3.06, 2.67], [4.19, 4.63, 3.26], [1.81, 6.18, 3.7], [1.83, 3.33, 4.28], [-0.54, 4.95, 4.85], [-0.56, 2.08, 5.43], [1.84, 8.11, 5.96], [1.84, 5.26, 6.5], [1.86, 2.38, 7.03], [-0.55, 3.98, 7.62], [4.23, 5.56, 8.21], [1.88, 7.16, 8.77], [1.86, 4.22, 9.19], [-0.5, 5.87, 9.76], [4.41, 4.65, 11.07], [1.83, 5.92, 11.43], [2.17, 3.16, 11.82], [-1.77, 3.5, 13.06], [0.39, 1.72, 13.32], [0.64, 4.71, 13.78], [2.98, 3.07, 14.45], [2.94, 5.85, 15.0], [-1.85, 4.38, 15.64], [0.52, 2.77, 16.06], [0.56, 5.59, 16.65], [2.95, 3.99, 17.2], [2.94, 6.86, 17.78], [0.56, 0.83, 18.34], [0.57, 3.67, 18.86], [0.57, 6.54, 19.41], [2.98, 4.96, 19.97], [-1.8, 3.34, 20.55], [0.58, 1.74, 21.13], [0.59, 4.63, 21.58], [2.98, 3.07, 22.17], [2.97, 5.86, 22.82], [6.55, 5.86, 2.02], [6.56, 3.06, 2.66], [11.34, 4.63, 3.26], [8.95, 6.18, 3.7], [8.97, 3.34, 4.27], [6.6, 4.94, 4.85], [6.58, 2.08, 5.42], [8.98, 8.11, 5.96], [8.97, 5.27, 6.49], [8.99, 2.4, 7.02], [6.59, 3.98, 7.66], [11.37, 5.6, 8.16], [9.03, 7.2, 8.76], [9.0, 4.32, 9.19], [6.61, 5.9, 9.83], [6.71, 3.12, 10.57], [11.5, 4.76, 10.87], [8.94, 6.11, 11.44], [9.31, 3.33, 11.83], [4.67, 1.96, 12.19], [7.42, 1.9, 13.22], [7.7, 4.72, 13.73], [10.03, 3.03, 14.47], [10.03, 5.88, 15.0], [5.34, 4.3, 15.45], [7.66, 2.76, 16.02], [7.67, 5.58, 16.63], [10.06, 3.99, 17.23], [10.08, 6.86, 17.78], [7.71, 0.83, 18.35], [7.7, 3.67, 18.85], [7.7, 6.54, 19.41], [10.11, 4.96, 19.98], [5.35, 3.34, 20.54], [7.72, 1.74, 21.13], [7.73, 4.63, 21.58], [10.12, 3.08, 22.18], [10.12, 5.86, 22.82], [4.18, 10.31, 2.02], [4.19, 7.52, 2.67], [8.96, 9.09, 3.26], [6.57, 10.64, 3.71], [6.58, 7.79, 4.28], [4.22, 9.4, 4.86], [4.2, 6.52, 5.43], [6.6, 12.56, 5.99], [6.6, 9.73, 6.5], [6.61, 6.84, 7.03], [4.22, 8.4, 7.62], [9.0, 10.07, 8.15], [6.68, 11.62, 8.9], [6.64, 8.77, 9.2], [4.31, 10.26, 9.76], [4.26, 7.47, 10.5], [9.06, 9.22, 10.86], [6.77, 7.94, 11.84], [2.99, 7.82, 13.02], [5.26, 6.11, 13.3], [5.28, 9.21, 13.84], [7.65, 7.49, 14.45], [7.65, 10.33, 14.97], [2.91, 8.8, 15.63], [5.29, 7.18, 16.06], [5.3, 10.04, 16.67], [7.68, 8.44, 17.22], [7.71, 11.32, 17.74], [5.33, 5.26, 18.31], [5.32, 8.11, 18.86], [5.34, 11.0, 19.41], [7.73, 9.41, 19.97], [2.97, 7.8, 20.56], [5.34, 6.19, 21.14], [5.35, 9.09, 21.58], [7.74, 7.53, 22.17], [7.74, 10.32, 22.82], [-0.46, 3.1, 10.54]], "top_of_the_easiest_route_A": [[4.02, 5.6, 0.6], [1.84, 7.3, 1.0], [1.71, 4.18, 1.45], [-1.86, 4.18, 23.39], [0.65, 2.84, 23.84], [0.44, 5.6, 24.24], [11.16, 5.6, 0.6], [8.98, 7.3, 1.0], [8.85, 4.18, 1.45], [5.28, 4.18, 23.39], [7.79, 2.84, 23.84], [7.59, 5.6, 24.24], [8.78, 10.05, 0.6], [6.6, 11.75, 1.0], [6.47, 8.64, 1.45], [2.9, 8.64, 23.39], [5.41, 7.3, 23.84], [5.21, 10.05, 24.24], [-0.59, 5.85, 2.02], [-0.58, 3.06, 2.67], [4.18, 4.62, 3.25], [1.8, 6.17, 3.69], [1.81, 3.32, 4.28], [-0.55, 4.93, 4.86], [-0.57, 2.06, 5.44], [1.81, 8.08, 5.96], [1.81, 5.22, 6.5], [1.82, 2.36, 7.07], [-0.57, 3.93, 7.65], [4.19, 5.56, 8.16], [1.84, 7.11, 8.73], [1.82, 4.18, 9.29], [-0.51, 5.8, 9.79], [-0.47, 3.04, 10.6], [4.29, 4.67, 10.87], [1.87, 5.98, 11.43], [-1.93, 3.43, 13.04], [0.28, 1.68, 13.05], [0.33, 5.04, 13.61], [2.87, 5.53, 14.8], [-1.76, 4.36, 15.66], [1.14, 3.0, 15.35], [0.61, 5.6, 16.61], [2.94, 4.04, 17.22], [2.95, 6.91, 17.69], [0.58, 0.88, 18.34], [0.58, 3.7, 18.82], [0.6, 6.56, 19.39], [2.98, 4.99, 19.98], [-1.78, 3.37, 20.55], [0.59, 1.76, 21.13], [0.6, 4.65, 21.58], [2.98, 3.08, 22.18], [2.97, 5.86, 22.83], [6.55, 5.85, 2.01], [6.56, 3.06, 2.66], [11.33, 4.62, 3.26], [8.94, 6.18, 3.7], [8.96, 3.32, 4.27], [6.59, 4.94, 4.85], [6.56, 2.06, 5.41], [8.96, 8.09, 5.96], [8.96, 5.24, 6.5], [8.97, 2.36, 7.02], [6.56, 3.96, 7.62], [11.34, 5.56, 8.18], [8.99, 7.14, 8.75], [8.95, 4.22, 9.21], [6.6, 5.86, 9.78], [6.64, 3.06, 10.52], [11.38, 4.61, 10.86], [8.88, 5.97, 11.45], [9.2, 3.2, 11.91], [5.2, 3.44, 13.15], [7.36, 1.78, 13.32], [7.74, 4.75, 13.84], [10.14, 3.23, 14.54], [10.07, 6.0, 15.08], [5.34, 4.4, 15.71], [7.72, 2.78, 16.07], [7.72, 5.65, 16.71], [10.11, 4.05, 17.25], [10.14, 6.92, 17.8], [7.75, 0.87, 18.34], [7.73, 3.7, 18.87], [7.71, 6.58, 19.44], [10.13, 4.99, 19.98], [5.36, 3.37, 20.57], [7.74, 1.76, 21.13], [7.75, 4.65, 21.59], [10.12, 3.08, 22.17], [10.13, 5.86, 22.81], [4.17, 10.31, 2.02], [4.18, 7.51, 2.67], [8.95, 9.07, 3.26], [6.56, 10.63, 3.69], [6.58, 7.78, 4.26], [4.2, 9.39, 4.86], [4.18, 6.51, 5.42], [6.57, 12.54, 5.96], [6.57, 9.69, 6.47], [6.58, 6.83, 7.02], [4.18, 8.41, 7.63], [8.96, 10.03, 8.13], [6.59, 11.6, 8.72], [6.56, 8.73, 9.19], [4.18, 10.32, 9.92], [4.26, 7.5, 10.49], [9.05, 9.16, 10.82], [6.54, 10.56, 11.38], [6.8, 7.83, 11.87], [3.07, 7.81, 13.1], [5.27, 6.18, 13.4], [5.31, 9.49, 13.77], [7.58, 7.58, 14.53], [7.62, 10.38, 15.1], [2.96, 9.05, 15.6], [5.2, 7.29, 16.05], [5.31, 10.13, 16.66], [7.7, 8.48, 17.26], [7.72, 11.36, 17.81], [5.33, 5.34, 18.37], [5.32, 8.16, 18.86], [5.33, 11.03, 19.41], [7.75, 9.44, 19.99], [2.98, 7.81, 20.55], [5.34, 6.21, 21.15], [5.36, 9.1, 21.58], [7.74, 7.54, 22.18], [7.74, 10.32, 22.82], [2.42, 3.41, 12.67]]}, "notes_on_the_results": {"doubts": ["For Ag as an interstitial, or on a site beside an interstitial Au atom, at the boundary: its highest hop along [-111] moves 3 atoms at once, by 7.4 Å in all, in a cell only 9.2 Å wide, so its barrier may depend on that width.", "For Ag as an interstitial, or on a site beside an interstitial Au atom, at the boundary: its highest hop along [1-45] moves 3 atoms at once, by 7.6 Å in all, in a cell only 9.2 Å wide, so its barrier may depend on that width."]}, "run_times": ["search for forms and paths on the learned potential PET-MAD, 26 runs (107 to 133 atoms): 2 to 2,399 s each on 8 vCPUs (AMD EPYC, Intel Xeon).", "search for forms and paths on the learned potential PET-MAD, 2 runs (131 to 133 atoms): 2,307 to 2,607 s each on 16 vCPUs (AMD EPYC).", "r²SCAN relaxations of forms, paths and saddles in the DFT code, 127 runs (107 to 133 atoms): 127 to 3,926 s each on 8 vCPUs (AMD EPYC, Intel Xeon).", "r²SCAN single point, with a search for lower electronic states, in the DFT code, 37 runs (107 to 133 atoms): 29 to 40 s each on one H200.", "PBEsol stresses of the perfect crystal, for its lattice, in the DFT code (1 atoms): 5 s on 16 vCPUs (AMD EPYC).", "PBEsol single point, with a search for lower electronic states, in the DFT code, 20 runs (107 to 133 atoms): 17 to 29 s each on one H200.", "RPBE stresses of the perfect crystal, for its lattice, in the DFT code (1 atoms): 8 s on 16 vCPUs (AMD EPYC).", "RPBE single point, with a search for lower electronic states, in the DFT code, 20 runs (107 to 133 atoms): 11 to 26 s each on one H200."]}